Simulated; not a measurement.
{"material": "Fd-3m Ge(100) on R-3m NaInSe₂(10-14)", "family": "junctions of semiconductors and insulators", "design": {"substrate": "NaInSe2", "film": "Ge", "fit": 1}, "method": "One abrupt interface between two stoichiometric slabs in vacuum, at 0 K, with the film strained to the substrate. Indices are on the axes of each space group's standard setting. Each crystal was relaxed beforehand in r²SCAN+rVV10 in VASP. The learned potential PET-MAD ranked its faces and endings, and with D3 chose the arrangement, and but for magnetic metals and some other magnets set the film's thinning and inner displacements and each slab's far face, which DFT holds as they are. r²SCAN+rVV10 in our DFT code (PAW, 480 eV, dipole correction) relaxed up to 6 Å on each side of the interface, and the same atoms of each slab alone, for up to three pairs of endings. The values are those of the pair with the highest work of separation less the cost of its two cuts, which is the potential's less what the bare slabs gain in DFT. Band edges are those of the unstrained bulk crystals in HSE06, plus any spin–orbit shift from r²SCAN in VASP, lined up by the atoms' potentials in each slab's middle, and followed to the interface along any field there.", "check_against_measurements": {"summary": "The valence offsets were compared with published measurements on 103 pairs, whatever face was measured, and the conduction offsets on 40, many of them derived from measured gaps. They were 0.91 and 0.93 eV off (root mean square). Half of the valence offsets were within 0.38 eV, but 19 missed by over 1 eV, and the worst by 3.9 eV. Sorted afterwards, those with a face that is said to be made neutral by a partly filled plane, or with a warning of a field, did no better than predicting no change, and those with a gap of over 6 eV were about 1.2 eV off. The work and the dipole are unchecked. About a fifth of the library was added after this comparison: most of its magnets, ordered alloys and semimetals, every crystal of over 24 atoms, and those with Pr, Nd or a noble gas.", "properties": {"valence offset": {"bar": "missed, with a mean error in a change of 0.92 eV, against a bar of 0.35 and 1.76 for predicting no change", "least_change_taken_as_resolved": "0.95 eV"}, "conduction offset": {"bar": "missed, with a mean error in a change of 0.70 eV, against a bar of 0.35 and 1.42 for predicting no change", "least_change_taken_as_resolved": "0.95 eV"}}}, "known_limit": "Our DFT code often warns that a k-mesh, which is shifted off Γ, lacks the crystal's symmetry. For 107 bulk crystals with that warning, the HSE06 gaps were within 0.1 eV of VASP's. Its effect on the slabs is untested.", "warnings": ["Nothing tests how far the two crystals would react in time, or whether this interface could be grown. Other faces, endings or oxygen contents can give very different values."], "caution": "Some of these results are doubtful; see the notes after them.", "substrate": {"formula": "NaInSe2", "space_group": "R-3m", "lattice_lengths_A": [3.979, 3.979, 20.692], "face": "(10-14)", "cells_in_the_ending": 1, "outer_planes_before_relaxing": "NaInSe₂, NaInSe₂ at 3.0 Å", "on_the_relaxed_bare_face": "each element's outermost atom lies at a depth of 0.0 Å for Se, 0.2 Å for Na and 0.5 Å for In", "hse06_gap_eV": 1.78, "r2scan_rvv10_gap_without_spin_orbit_coupling_eV": 1.46, "spin_orbit_coupling_included": true, "bare_ionisation_energy_eV": 5.62, "bare_electron_affinity_eV": 3.84}, "film": {"formula": "Ge", "space_group": "Fd-3m", "lattice_lengths_A": [5.658, 5.658, 5.658], "face": "(100)", "cells_in_the_ending": 1, "outer_planes_before_relaxing": "Ge, Ge at 1.4 Å, Ge at 2.8 Å", "note": "The lattice lengths are the unstrained crystal's, and the bare levels the strained film's.", "hse06_gap_eV": 0.67, "r2scan_rvv10_gap_without_spin_orbit_coupling_eV": 0.44, "spin_orbit_coupling_included": true, "bare_ionisation_energy_eV": 4.78, "bare_electron_affinity_eV": 4.11}, "fit": "2 cells of Ge(100) on 1 of NaInSe₂(10-14), with [011] along [1-210], in 33.0 Å² and 68 atoms; the film is strained by +3.6% and −0.5% in the plane and −1.4% along its normal", "values": {"valence_offset_eV": 1.79, "conduction_offset_eV": 0.68, "work_of_separation_J_per_m2": 0.77, "shortest_distance_across_A": 2.58, "interface_dipole_eV": 0.96, "alignment": "a broken gap (type III), with the lower conduction edge in NaInSe₂ and the higher valence edge in Ge"}, "standard_errors": {"valence_offset_eV": 0.2, "conduction_offset_eV": 0.2, "interface_dipole_eV": 0.2}, "definitions": {"valence_offset_eV": "The film's valence edge less the substrate's.", "conduction_offset_eV": "The film's conduction edge less the substrate's.", "work_of_separation_J_per_m2": "The energy to part the interface into two relaxed slabs, with the film still strained.", "shortest_distance_across_A": "The shortest distance between an atom of the substrate and one of the film.", "interface_dipole_eV": "How far joining raises the film's levels against the substrate's, from where a common vacuum level puts them.", "standard_errors": "Rough allowances for tied endings, a field in a slab, charge in r²SCAN's bands or a semimetal's gap on the k-mesh. They aren't statistical, and leave out the method's own error."}, "search": ["the learned potential PET-MAD, with D3's dispersion, relaxed 32 placings, and has a work of separation of 0.79 J/m² for this one", "NaInSe₂ ends, before relaxing and in one cell of its face, in NaInSe₂, NaInSe₂ at 3.0 Å", "Ge ends, before relaxing and in one cell of its face, in Ge, Ge at 1.4 Å, Ge at 2.8 Å", "the far face of Ge, away from the interface, is capped with hydrogen, which the count of atoms includes"], "other_endings": [], "bonding": "shortest distance across 2.58 Å (Ge–Se, the film's atom first); contacts within 1.17 times their covalent radii and 0.7 Å of both atoms' shortest: Ge–Se 6.1 per nm² at 2.58–2.66 Å, Ge–In 3.0 per nm² at 2.70 Å, Ge–Na 3.0 per nm² at 3.01 Å", "structure": {"cell_A": [[3.979, 0.0, 0.0], [0.0, 8.288, 0.0], [0.0, 0.0, 57.6]], "symbols": "Se Na In Se Se Na In Se Se Na In Se Se Na In Se Se Na In Se Se Na In Se Se Na In Se Se Na In Se Ge Ge Ge Ge Ge Ge Ge Ge Ge Ge Ge Ge Ge Ge Ge Ge H H Ge Ge Ge Ge Ge Ge Ge Ge Ge Ge Ge Ge Ge Ge Ge Ge H H", "substrate_atoms": 32, "positions_from_the_learned_potential_A": [[0.01, 5.41, 6.68], [2.0, 3.14, 6.9], [1.99, 7.16, 7.18], [3.98, 0.83, 7.01], [1.99, 7.31, 9.83], [0.0, 5.08, 9.71], [0.0, 0.97, 9.77], [1.99, 2.87, 9.88], [0.0, 0.95, 12.56], [1.99, 7.02, 12.66], [1.99, 2.88, 12.66], [3.98, 4.8, 12.76], [1.99, 2.87, 15.43], [0.0, 0.64, 15.53], [0.0, 4.79, 15.53], [1.99, 6.71, 15.63], [0.0, 4.78, 18.3], [1.99, 2.56, 18.4], [1.99, 6.7, 18.4], [3.98, 0.34, 18.5], [1.99, 6.69, 21.17], [0.0, 4.47, 21.26], [0.0, 0.32, 21.26], [1.99, 2.25, 21.36], [0.01, 0.32, 24.05], [1.98, 6.39, 24.06], [2.0, 2.23, 24.07], [3.96, 4.14, 24.32], [1.76, 1.99, 26.94], [3.82, 8.24, 27.0], [0.12, 4.14, 27.06], [2.06, 6.06, 27.01], [0.31, 2.68, 49.97], [0.3, 4.75, 48.64], [2.29, 4.75, 47.21], [2.29, 2.67, 45.84], [0.3, 2.67, 44.41], [0.3, 0.6, 43.05], [2.29, 0.6, 41.62], [2.29, 2.67, 40.26], [0.3, 2.67, 38.83], [0.3, 4.74, 37.47], [2.29, 4.74, 36.04], [2.29, 2.67, 34.68], [0.3, 2.66, 33.25], [0.12, 4.73, 31.91], [2.07, 4.79, 30.47], [2.82, 2.83, 29.09], [1.49, 2.68, 50.92], [3.1, 2.67, 50.91], [0.31, 6.82, 49.97], [0.3, 0.61, 48.64], [2.29, 0.6, 47.21], [2.29, 6.82, 45.84], [0.3, 6.81, 44.41], [0.3, 4.74, 43.05], [2.29, 4.74, 41.62], [2.29, 6.81, 40.26], [0.3, 6.81, 38.83], [0.3, 0.6, 37.47], [2.29, 0.6, 36.04], [2.29, 6.81, 34.68], [0.31, 6.84, 33.23], [0.55, 0.64, 31.83], [2.6, 0.61, 30.33], [1.38, 6.88, 29.28], [1.49, 6.83, 50.92], [3.1, 6.82, 50.91]], "relaxed_positions_A": [[0.01, 5.41, 6.68], [2.0, 3.14, 6.9], [1.99, 7.16, 7.18], [3.98, 0.83, 7.01], [1.99, 7.31, 9.83], [0.0, 5.08, 9.71], [0.0, 0.97, 9.77], [1.99, 2.87, 9.88], [0.0, 0.95, 12.56], [1.99, 7.02, 12.66], [1.99, 2.88, 12.66], [3.98, 4.8, 12.76], [1.99, 2.87, 15.43], [0.0, 0.64, 15.53], [0.0, 4.79, 15.53], [1.99, 6.71, 15.63], [0.0, 4.78, 18.3], [1.99, 2.56, 18.4], [1.99, 6.7, 18.4], [3.98, 0.34, 18.5], [1.99, 6.69, 21.17], [0.0, 4.47, 21.26], [0.0, 0.32, 21.26], [1.99, 2.25, 21.36], [0.01, 0.29, 24.02], [1.99, 6.35, 24.09], [2.01, 2.21, 24.12], [3.97, 4.1, 24.29], [1.76, 1.95, 26.91], [3.81, 8.2, 27.01], [0.13, 4.1, 27.08], [2.08, 5.97, 26.98], [0.31, 2.73, 50.01], [0.31, 4.8, 48.68], [2.3, 4.8, 47.25], [2.29, 2.73, 45.88], [0.3, 2.72, 44.45], [0.3, 0.65, 43.09], [2.29, 0.65, 41.66], [2.29, 2.72, 40.3], [0.3, 2.72, 38.87], [0.3, 4.79, 37.51], [2.29, 4.79, 36.08], [2.29, 2.72, 34.72], [0.3, 2.71, 33.3], [0.16, 4.77, 31.93], [2.11, 4.85, 30.49], [2.86, 2.88, 29.14], [1.49, 2.74, 50.96], [3.1, 2.73, 50.95], [0.31, 6.88, 50.01], [0.31, 0.66, 48.68], [2.3, 0.66, 47.25], [2.29, 6.87, 45.88], [0.3, 6.87, 44.45], [0.3, 4.79, 43.09], [2.29, 4.79, 41.66], [2.29, 6.87, 40.3], [0.3, 6.87, 38.87], [0.3, 0.65, 37.51], [2.29, 0.65, 36.08], [2.29, 6.87, 34.72], [0.31, 6.89, 33.26], [0.51, 0.7, 31.86], [2.56, 0.64, 30.36], [1.35, 6.92, 29.27], [1.49, 6.88, 50.96], [3.1, 6.87, 50.95]], "largest_force_eV_per_A": 0.023}, "notes_on_the_results": {"warnings": ["Alone, the slab of Ge has states deep in its gap, as a face that isn't fully reconstructed does. Its bare levels, the dipole and the work may therefore be far from a real surface's, and so may the line-up where the crystals hardly bond.", "In r²SCAN's narrower gaps the two crystals' bands overlap, so charge that passes between them may make the offsets too small."]}, "run_times": ["structure search with the learned potential PET-MAD and D3 (68 atoms): 138 s on 16 vCPUs (AMD EPYC).", "r²SCAN+rVV10 potentials and edges of a bulk crystal in our DFT code, 2 runs (2 to 4 atoms): 3 to 10 s each on 16 vCPUs (AMD EPYC).", "HSE06 band edges of a bulk crystal in our DFT code, 2 runs (2 to 4 atoms): 4 to 7 s each on 16 vCPUs (AMD EPYC).", "r²SCAN+rVV10 relaxation of a slab in our DFT code, 3 runs (32 to 68 atoms): 50 to 201 s each on 16 vCPUs (Intel Xeon).", "r²SCAN+rVV10 single point of a slab in our DFT code, 3 runs (32 to 68 atoms): 33 to 148 s each on 16 vCPUs (Intel Xeon)."]}